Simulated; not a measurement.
{"title": "On AlN(0001), with three F for every four top Al atoms, one Al atom takes 2 HCOO in exchange for the surface's halide", "sort": "ligand exchange", "series": [{"series": "On fluorides and fluorinated surfaces, a metal atom takes 2 HCOO in exchange for the surface's halide", "what_changes": "the surface", "here": "AlN(0001), with three F for every four top Al atoms"}, {"series": "On AlN(0001), with three F for every four top Al atoms, one Al atom takes 2 of an anionic ligand in exchange for the surface's halide", "what_changes": "the ligand", "here": "HCOO"}, {"series": "On AlN(0001), with three F for every four top Al atoms, one Al atom takes one HCOO after another", "what_changes": "their number", "here": 2}], "method": "The structures were to be converged with r²SCAN+rVV10 on a slab, in the DFT code, after any search for them with a learned potential.", "no_result": "In 144 relaxations, from the site as it was prepared, the potential found no minimum for the Al atom with 2 HCOO on it, or for a state on the way to it. Most often a ligand was no longer bonded to the reacting atom.", "run_times": ["r²SCAN+rVV10 relaxation, with the learned potential PET-MAD choosing the steps, 5 runs (152 to 155 atoms): 85 to 175 s each on 16 vCPUs (AMD EPYC, Intel Xeon).", "r²SCAN+rVV10 single point, with a search for lower electronic states, 5 runs (152 to 155 atoms): 137 to 360 s each on 16 vCPUs (AMD EPYC, Intel Xeon).", "search for low forms with the learned potential PET-MAD and D3(BJ), 3 runs (152 to 155 atoms): 1,518 to 3,574 s each on 16 vCPUs (AMD EPYC, Intel Xeon).", "rev-vdW-DF2 single point, with a search for lower electronic states, 2 runs (152 to 155 atoms): 205 to 305 s each on 16 vCPUs (Intel Xeon).", "RPBE single point, with a search for lower electronic states, 2 runs (152 to 155 atoms): 108 to 114 s each on 16 vCPUs (AMD EPYC).", "HSE06-D3(BJ) single point, with a search for lower electronic states (152 atoms): 786 s on 16 vCPUs (AMD EPYC).", "ωB97M-V single point, with a search for lower electronic states (152 atoms): 5,184 s on 16 vCPUs (Intel Xeon).", "HSE06-D3(BJ) single point, with a search for lower electronic states (155 atoms): 27 s on one H100.", "ωB97M-V single point, with a search for lower electronic states (155 atoms): 77 s on one H100.", "search for a molecule's low forms with the learned potential OrbMol-v2, 2 runs (2 to 5 atoms): 11 to 16 s each on 8 vCPUs (AMD EPYC).", "r²SCAN+rVV10 relaxation of a molecule in the DFT code, with the learned potential OrbMol-v2 choosing the steps, 2 runs (2 to 5 atoms): 12 to 16 s each on 16 vCPUs (AMD EPYC).", "r²SCAN+rVV10 single point of a molecule in the DFT code, with a search for lower electronic states, 2 runs (2 to 5 atoms): 32 to 40 s each on 8 vCPUs (AMD EPYC).", "rev-vdW-DF2 single point of a molecule in the DFT code, with a search for lower electronic states, 2 runs (2 to 5 atoms): 18 to 21 s each on 8 vCPUs (AMD EPYC).", "RPBE single point of a molecule in the DFT code, with a search for lower electronic states, 2 runs (2 to 5 atoms): 9 to 13 s each on 8 vCPUs (AMD EPYC).", "HSE06-D3(BJ) single point of a molecule in the DFT code, with a search for lower electronic states, 2 runs (2 to 5 atoms): 19 to 28 s each on 8 vCPUs (AMD EPYC).", "ωB97M-V single point of a molecule in the DFT code, with a search for lower electronic states, 2 runs (2 to 5 atoms): 66 to 72 s each on 8 vCPUs (AMD EPYC)."]}